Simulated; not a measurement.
{"material": "P-3m1 HfS₂(0001) on P4₂/mnm SnO₂(100)", "family": "junctions of semiconductors and insulators", "design": {"substrate": "SnO2", "film": "HfS2", "fit": 1}, "method": "One abrupt interface between two stoichiometric slabs in vacuum, at 0 K, with the film strained to the substrate. Indices are on the axes of each space group's standard setting. Each crystal was relaxed beforehand in r²SCAN+rVV10 in VASP. The learned potential PET-MAD ranked its faces and endings, and with D3 chose the arrangement, and but for magnetic metals and some other magnets set the film's thinning and inner displacements and each slab's far face, which DFT holds as they are. r²SCAN+rVV10 in our DFT code (PAW, 480 eV, dipole correction) relaxed up to 6 Å on each side of the interface, and the same atoms of each slab alone, for up to three pairs of endings. The values are those of the pair with the highest work of separation less the cost of its two cuts, which is the potential's less what the bare slabs gain in DFT. Band edges are those of the unstrained bulk crystals in HSE06, plus any spin–orbit shift from r²SCAN in VASP, lined up by the atoms' potentials in each slab's middle, and followed to the interface along any field there.", "check_against_measurements": {"summary": "The valence offsets were compared with published measurements on 103 pairs, whatever face was measured, and the conduction offsets on 40, many of them derived from measured gaps. They were 0.91 and 0.93 eV off (root mean square). Half of the valence offsets were within 0.38 eV, but 19 missed by over 1 eV, and the worst by 3.9 eV. Sorted afterwards, those with a face that is said to be made neutral by a partly filled plane, or with a warning of a field, did no better than predicting no change, and those with a gap of over 6 eV were about 1.2 eV off. The work and the dipole are unchecked. About a fifth of the library was added after this comparison: most of its magnets, ordered alloys and semimetals, every crystal of over 24 atoms, and those with Pr, Nd or a noble gas.", "properties": {"valence offset": {"bar": "missed, with a mean error in a change of 0.92 eV, against a bar of 0.35 and 1.76 for predicting no change", "least_change_taken_as_resolved": "0.95 eV"}, "conduction offset": {"bar": "missed, with a mean error in a change of 0.70 eV, against a bar of 0.35 and 1.42 for predicting no change", "least_change_taken_as_resolved": "0.95 eV"}}}, "warnings": ["Nothing tests how far the two crystals would react in time, or whether this interface could be grown. Other faces, endings or oxygen contents can give very different values."], "substrate": {"formula": "SnO2", "space_group": "P4_2/mnm", "lattice_lengths_A": [4.752, 4.752, 3.205], "face": "(100)", "cells_in_the_ending": 1, "outer_planes_before_relaxing": "O, Sn at 0.9 Å, O at 1.8 Å, O at 2.4 Å", "on_the_relaxed_bare_face": "each element's outermost atom lies at a depth of 0.0 Å for O and 1.0 Å for Sn", "hse06_gap_eV": 2.85, "r2scan_rvv10_gap_without_spin_orbit_coupling_eV": 1.75, "spin_orbit_coupling_included": true, "bare_ionisation_energy_eV": 9.29, "bare_electron_affinity_eV": 6.43}, "film": {"formula": "HfS2", "space_group": "P-3m1", "lattice_lengths_A": [3.63, 3.63, 5.885], "face": "(0001)", "cells_in_the_ending": 1, "outer_planes_before_relaxing": "S, Hf at 1.4 Å, S at 2.9 Å", "on_the_relaxed_bare_face": "each element's outermost atom lies at a depth of 0.0 Å for S and 1.4 Å for Hf", "note": "The lattice lengths are the unstrained crystal's, and the bare levels the strained film's.", "hse06_gap_eV": 1.85, "r2scan_rvv10_gap_without_spin_orbit_coupling_eV": 1.33, "spin_orbit_coupling_included": true, "bare_ionisation_energy_eV": 6.95, "bare_electron_affinity_eV": 5.1}, "fit": "5 cells of HfS₂(0001) on 4 of SnO₂(100), with [1-100] along [001], in 60.9 Å² and 156 atoms; the film is strained by +4.7% and +1.9% in the plane and −2.1% along its normal", "values": {"valence_offset_eV": 1.94, "conduction_offset_eV": 0.93, "work_of_separation_J_per_m2": 0.29, "shortest_distance_across_A": 3.06, "interface_dipole_eV": -0.4, "alignment": "staggered (type II), with the lower conduction edge in SnO₂ and the higher valence edge in HfS₂"}, "standard_errors": {}, "definitions": {"valence_offset_eV": "The film's valence edge less the substrate's.", "conduction_offset_eV": "The film's conduction edge less the substrate's.", "work_of_separation_J_per_m2": "The energy to part the interface into two relaxed slabs, with the film still strained.", "shortest_distance_across_A": "The shortest distance between an atom of the substrate and one of the film.", "interface_dipole_eV": "How far joining raises the film's levels against the substrate's, from where a common vacuum level puts them."}, "search": ["the learned potential PET-MAD, with D3's dispersion, relaxed 32 placings, and has a work of separation of 0.29 J/m² for this one", "SnO₂ ends, before relaxing and in one cell of its face, in O, Sn at 0.9 Å, O at 1.8 Å, O at 2.4 Å", "HfS₂ ends, before relaxing and in one cell of its face, in S, Hf at 1.4 Å, S at 2.9 Å"], "other_endings": [], "bonding": "shortest distance across 3.06 Å (S–O, the film's atom first); contacts within 1.17 times their covalent radii and 0.7 Å of both atoms' shortest: none", "structure": {"cell_A": [[-6.41, 0.0, 0.0], [-3.205, -9.504, 0.0], [0.0, 0.0, 56.0]], "symbols": "O Sn O O Sn O O Sn O O Sn O O Sn O O Sn O O Sn O O Sn O O Sn O O Sn O O Sn O O Sn O O Sn O O Sn O O Sn O O Sn O O Sn O O Sn O O Sn O O Sn O O Sn O O Sn O O Sn O O Sn O O Sn O O Sn O O Sn O O Sn O O Sn O O Sn O O Sn O O Sn O S Hf S S Hf S S Hf S S Hf S S Hf S S Hf S S Hf S S Hf S S Hf S S Hf S S Hf S S Hf S S Hf S S Hf S S Hf S S Hf S S Hf S S Hf S S Hf S S Hf S", "substrate_atoms": 96, "positions_from_the_learned_potential_A": [[-6.41, -3.03, 7.32], [-4.81, -2.43, 8.36], [-6.41, -1.33, 9.22], [-4.81, -3.78, 9.88], [-6.41, -4.75, 10.76], [-4.81, -0.93, 11.67], [-6.41, -3.3, 12.22], [-4.81, -2.38, 13.13], [-6.41, -1.45, 14.06], [-4.81, -3.83, 14.58], [-6.41, -4.75, 15.51], [-4.81, -0.92, 16.43], [-6.41, -3.3, 16.96], [-4.81, -2.38, 17.88], [-6.41, -1.45, 18.81], [-4.81, -3.83, 19.34], [-6.41, -4.75, 20.26], [-4.81, -0.92, 21.18], [-6.41, -3.31, 21.74], [-4.81, -2.37, 22.63], [-6.41, -1.41, 23.53], [-4.81, -3.7, 24.19], [-6.41, -4.81, 25.03], [-4.81, -0.64, 26.08], [-3.21, -3.03, 7.32], [-1.6, -2.43, 8.36], [-3.2, -1.33, 9.22], [-1.6, -3.78, 9.88], [-3.21, -4.75, 10.76], [-1.6, -0.93, 11.67], [-3.2, -3.3, 12.22], [-1.6, -2.38, 13.13], [-3.2, -1.45, 14.06], [-1.6, -3.83, 14.58], [-3.2, -4.75, 15.51], [-1.6, -0.92, 16.43], [-3.2, -3.3, 16.96], [-1.6, -2.38, 17.88], [-3.2, -1.45, 18.81], [-1.6, -3.83, 19.34], [-3.2, -4.75, 20.26], [-1.6, -0.92, 21.18], [-3.2, -3.31, 21.74], [-1.6, -2.37, 22.63], [-3.2, -1.41, 23.53], [-1.6, -3.7, 24.19], [-3.2, -4.8, 25.03], [-1.6, -0.64, 26.07], [-6.41, -7.78, 7.32], [-4.81, -7.18, 8.36], [-6.41, -6.08, 9.22], [-4.81, -8.53, 9.88], [-6.41, -9.5, 10.76], [-4.81, -5.68, 11.67], [-6.41, -8.05, 12.22], [-4.81, -7.13, 13.13], [-6.41, -6.2, 14.06], [-4.81, -8.58, 14.58], [-3.2, 0.0, 15.51], [-4.81, -5.68, 16.43], [-6.41, -8.05, 16.96], [-4.81, -7.13, 17.88], [-6.41, -6.2, 18.81], [-4.81, -8.58, 19.34], [-3.2, 0.0, 20.26], [-4.81, -5.67, 21.18], [-6.41, -8.06, 21.74], [-4.81, -7.12, 22.63], [-6.41, -6.16, 23.53], [-4.81, -8.45, 24.18], [-3.2, -0.05, 25.03], [-4.8, -5.4, 26.07], [-3.21, -7.78, 7.32], [-8.01, -7.18, 8.36], [-3.2, -6.08, 9.22], [-8.01, -8.53, 9.88], [-3.21, -9.5, 10.76], [-8.01, -5.68, 11.67], [-3.2, -8.05, 12.22], [-8.01, -7.13, 13.13], [-3.2, -6.2, 14.06], [-8.01, -8.58, 14.58], [0.0, 0.0, 15.51], [-8.01, -5.68, 16.43], [-3.2, -8.05, 16.96], [-8.01, -7.13, 17.88], [-3.2, -6.2, 18.81], [-8.01, -8.58, 19.34], [0.0, 0.0, 20.26], [-8.01, -5.67, 21.18], [-3.2, -8.06, 21.74], [-8.01, -7.12, 22.63], [-3.2, -6.16, 23.53], [-8.01, -8.45, 24.18], [-6.41, -0.05, 25.03], [-8.01, -5.4, 26.08], [-2.01, -1.96, 48.68], [-0.95, -0.07, 47.3], [-3.1, -0.06, 45.92], [-2.05, -1.97, 42.91], [-0.99, -0.07, 41.53], [-3.14, -0.07, 40.15], [-2.05, -1.97, 37.15], [-0.99, -0.07, 35.77], [-3.14, -0.07, 34.39], [-2.11, -1.96, 31.38], [-1.04, -0.07, 29.98], [-3.21, -0.05, 28.66], [-5.21, -3.86, 48.68], [-4.16, -1.97, 47.3], [-6.3, -1.96, 45.92], [-5.25, -3.87, 42.91], [-4.2, -1.97, 41.53], [-6.34, -1.97, 40.15], [-5.25, -3.87, 37.15], [-4.2, -1.97, 35.77], [-6.34, -1.97, 34.39], [-5.3, -3.88, 31.38], [-4.26, -1.97, 30.0], [-6.4, -1.98, 28.62], [-5.21, -7.67, 48.68], [-4.16, -5.77, 47.3], [-6.3, -5.77, 45.92], [-5.25, -7.67, 42.91], [-4.2, -5.77, 41.53], [-6.34, -5.77, 40.15], [-5.25, -7.67, 37.15], [-4.2, -5.77, 35.77], [-6.34, -5.77, 34.39], [-5.29, -7.67, 31.38], [-4.25, -5.78, 29.97], [-6.42, -5.78, 28.66], [-2.01, -5.77, 48.68], [-7.36, -3.87, 47.3], [-3.1, -3.87, 45.92], [-2.05, -5.77, 42.91], [-7.4, -3.87, 41.53], [-3.14, -3.87, 40.15], [-2.05, -5.77, 37.15], [-7.4, -3.87, 35.77], [-3.14, -3.87, 34.39], [-2.13, -5.77, 31.39], [-7.45, -3.87, 30.01], [-3.19, -3.85, 28.62], [-5.21, -0.06, 48.68], [-7.36, -7.67, 47.3], [-3.1, -7.67, 45.92], [-5.25, -0.07, 42.91], [-7.4, -7.67, 41.53], [-3.14, -7.67, 40.15], [-5.25, -0.07, 37.15], [-7.4, -7.67, 35.77], [-3.14, -7.67, 34.39], [-5.33, -0.07, 31.39], [-7.46, -7.67, 30.03], [-3.19, -7.68, 28.6]], "relaxed_positions_A": [[-6.41, -3.03, 7.32], [-4.81, -2.43, 8.36], [-6.41, -1.33, 9.22], [-4.81, -3.78, 9.88], [-6.41, -4.75, 10.76], [-4.81, -0.93, 11.67], [-6.41, -3.3, 12.22], [-4.81, -2.38, 13.13], [-6.41, -1.45, 14.06], [-4.81, -3.83, 14.58], [-6.41, -4.75, 15.51], [-4.81, -0.92, 16.43], [-6.41, -3.3, 16.96], [-4.81, -2.38, 17.88], [-6.41, -1.45, 18.81], [-4.81, -3.83, 19.34], [-6.41, -4.75, 20.26], [-4.81, -0.93, 21.17], [-6.41, -3.31, 21.73], [-4.81, -2.37, 22.63], [-6.41, -1.39, 23.5], [-4.81, -3.69, 24.19], [-6.41, -4.81, 25.02], [-4.81, -0.7, 26.03], [-3.21, -3.03, 7.32], [-1.6, -2.43, 8.36], [-3.2, -1.33, 9.22], [-1.6, -3.78, 9.88], [-3.21, -4.75, 10.76], [-1.6, -0.93, 11.67], [-3.2, -3.3, 12.22], [-1.6, -2.38, 13.13], [-3.2, -1.45, 14.06], [-1.6, -3.83, 14.58], [-3.2, -4.75, 15.51], [-1.6, -0.92, 16.43], [-3.2, -3.3, 16.96], [-1.6, -2.38, 17.88], [-3.2, -1.45, 18.81], [-1.6, -3.83, 19.34], [-3.2, -4.75, 20.26], [-1.6, -0.93, 21.17], [-3.2, -3.31, 21.73], [-1.6, -2.37, 22.63], [-3.2, -1.39, 23.51], [-1.6, -3.69, 24.19], [-3.2, -4.81, 25.03], [-1.59, -0.7, 26.03], [-6.41, -7.78, 7.32], [-4.81, -7.18, 8.36], [-6.41, -6.08, 9.22], [-4.81, -8.53, 9.88], [-6.41, -9.5, 10.76], [-4.81, -5.68, 11.67], [-6.41, -8.05, 12.22], [-4.81, -7.13, 13.13], [-6.41, -6.2, 14.06], [-4.81, -8.58, 14.58], [-3.2, 0.0, 15.51], [-4.81, -5.68, 16.43], [-6.41, -8.05, 16.96], [-4.81, -7.13, 17.88], [-6.41, -6.2, 18.81], [-4.81, -8.58, 19.34], [-3.2, 0.0, 20.26], [-4.81, -5.68, 21.17], [-6.41, -8.06, 21.73], [-4.81, -7.12, 22.63], [-6.41, -6.14, 23.5], [-4.81, -8.44, 24.19], [-3.2, -0.06, 25.03], [-4.81, -5.45, 26.03], [-3.21, -7.78, 7.32], [-8.01, -7.18, 8.36], [-3.2, -6.08, 9.22], [-8.01, -8.53, 9.88], [-3.21, -9.5, 10.76], [-8.01, -5.68, 11.67], [-3.2, -8.05, 12.22], [-8.01, -7.13, 13.13], [-3.2, -6.2, 14.06], [-8.01, -8.58, 14.58], [0.0, 0.0, 15.51], [-8.01, -5.68, 16.43], [-3.2, -8.05, 16.96], [-8.01, -7.13, 17.88], [-3.2, -6.2, 18.81], [-8.01, -8.58, 19.34], [0.0, 0.0, 20.26], [-8.01, -5.68, 21.17], [-3.2, -8.07, 21.73], [-8.01, -7.12, 22.63], [-3.2, -6.14, 23.51], [-8.01, -8.44, 24.19], [-6.41, -0.05, 25.02], [-8.01, -5.45, 26.03], [-2.02, -1.96, 48.66], [-0.97, -0.07, 47.28], [-3.11, -0.06, 45.91], [-2.06, -1.97, 42.9], [-1.0, -0.07, 41.52], [-3.15, -0.07, 40.14], [-2.06, -1.97, 37.13], [-1.0, -0.07, 35.75], [-3.15, -0.07, 34.37], [-2.12, -1.97, 31.35], [-1.05, -0.07, 29.96], [-3.21, -0.05, 28.62], [-5.22, -3.86, 48.66], [-4.17, -1.97, 47.28], [-6.32, -1.96, 45.91], [-5.27, -3.87, 42.9], [-4.21, -1.97, 41.52], [-6.36, -1.97, 40.14], [-5.27, -3.87, 37.13], [-4.21, -1.97, 35.75], [-6.36, -1.97, 34.37], [-5.3, -3.87, 31.35], [-4.26, -1.97, 29.97], [-6.41, -1.99, 28.59], [-5.22, -7.67, 48.66], [-4.17, -5.77, 47.28], [-6.32, -5.77, 45.91], [-5.27, -7.67, 42.9], [-4.21, -5.77, 41.52], [-6.36, -5.77, 40.14], [-5.27, -7.67, 37.13], [-4.21, -5.77, 35.75], [-6.36, -5.77, 34.37], [-5.3, -7.67, 31.35], [-4.26, -5.78, 29.94], [-6.43, -5.78, 28.63], [-2.02, -5.77, 48.66], [-7.38, -3.87, 47.28], [-3.11, -3.87, 45.91], [-2.06, -5.77, 42.9], [-7.41, -3.87, 41.52], [-3.15, -3.87, 40.14], [-2.06, -5.77, 37.13], [-7.41, -3.87, 35.75], [-3.15, -3.87, 34.37], [-2.14, -5.77, 31.36], [-7.46, -3.87, 29.99], [-3.19, -3.86, 28.57], [-5.22, -0.06, 48.66], [-7.38, -7.67, 47.28], [-3.11, -7.67, 45.91], [-5.27, -0.07, 42.9], [-7.41, -7.67, 41.52], [-3.15, -7.67, 40.14], [-5.27, -0.07, 37.13], [-7.41, -7.67, 35.75], [-3.15, -7.67, 34.37], [-5.33, -0.07, 31.36], [-7.46, -7.67, 30.0], [-3.19, -7.68, 28.56]], "largest_force_eV_per_A": 0.03}, "notes_on_the_results": {"warnings": ["In the slab of HfS₂, the elements' potentials have shifted from the bulk's by amounts that differ by 0.31 eV, and their mean places its edges."]}, "run_times": ["structure search with the learned potential PET-MAD and D3 (156 atoms): 367 s on 16 vCPUs (AMD EPYC).", "r²SCAN+rVV10 potentials and edges of a bulk crystal in our DFT code, 2 runs (3 to 6 atoms): 5 to 6 s each on 16 vCPUs (AMD EPYC, Intel Xeon).", "HSE06 band edges of a bulk crystal in our DFT code, 2 runs (3 to 6 atoms): 5 to 8 s each on 16 vCPUs (AMD EPYC).", "r²SCAN+rVV10 relaxation of a slab in our DFT code, 3 runs (60 to 156 atoms): 29 to 816 s each on 16 vCPUs (AMD EPYC).", "r²SCAN+rVV10 single point of a slab in our DFT code, 3 runs (60 to 156 atoms): 37 to 195 s each on 16 vCPUs (AMD EPYC, Intel Xeon)."]}